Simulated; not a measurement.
{"formula": "Pt5In2S6", "space_group": "P2_1/c", "property": "Bader charges", "method": {"name": "r²SCAN, with Bader's analysis of the density", "program": "our DFT code", "known_error": "In our tests on over 100 crystals, our DFT code's and VASP's mean charges of an element differed by 0.01 e in the median, and by about 0.3 e at most, in perchlorates, where our DFT code's match a calculation with all the electrons."}, "notes": ["Sites are numbered by element in the order of the structure's list, and are given only where an element's atoms differ by 0.05 e or more.", "A Bader charge is not an oxidation state: in a salt it's usually smaller, and in an alloy it also counts how the atoms share the space.", "Our own script averages the atoms' charges, and gives any maximum of the density on a bond between two like atoms of a non-metal or metalloid to those atoms.", "The values leave out spin–orbit coupling."], "caution": "The crystal's structure or ground state is in some doubt; see the notes after the results.", "structure": {"cell": {"a": 6.904, "b": 6.987, "c": 12.383, "beta": 115.91}, "sites": [["Pt", "2a", 0, 0, 0], ["Pt", "4e", -0.0012, 0.0852, 0.2676], ["Pt", "4e", 0.5005, 0.1759, 0.7416], ["In", "4e", 0.3211, 0.6791, 0.9402], ["S", "4e", 0.1642, 0.1466, 0.8881], ["S", "4e", 0.2552, 0.0766, 0.1896], ["S", "4e", 0.2556, 0.5733, 0.1578]], "relaxed_in": "r²SCAN", "starting_structure": "a guess, made by putting other elements into another crystal's structure, and relaxing or resizing it with learned potentials"}, "values": {"mean_charges_e": {"Pt": 0.17, "In": 0.72, "S": -0.38}, "charges_of_unlike_sites_e": {"Pt1": 0.22, "Pt2": 0.12, "Pt3": 0.2, "S1": -0.42, "S2": -0.32, "S3": -0.4}, "mean_basin_volumes_Å3": {"Pt": 20.3, "In": 24.9, "S": 19.6}}, "ground_state": {"method": "r²SCAN", "program": "our DFT code", "energy_above_hull_meV_per_atom": 93, "magnetic_order": "none"}, "notes_on_the_results": {"notes": ["The remaining notes are on the crystal's structure and ground state.", "In r²SCAN, a gap as narrow as this crystal's is often half the real one, or less."]}, "run_times": {"this_property": ["Our DFT code, r²SCAN single point with Bader charges (26 atoms, 90 k-points): 29 s on 16 vCPUs (AMD EPYC)."]}}